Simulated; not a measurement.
{"formula": "Ti2Pd9Al", "space_group": "P4/mmm", "property": "plasma frequency and Fermi velocity", "method": {"name": "r²SCAN", "program": "The DFT code and BoltzTraP2 26.3.1", "known_error": "In our tests on 28 metals, its plasma frequencies missed the measured ones by 13% in the median and were mostly too high, most of all in the magnets Fe and FeSn, at 1.7 and 2.6 times the measured."}, "notes": ["BoltzTraP2 interpolated the bands from 300 irreducible k-points. The sums over the Fermi surface are at 300 K, without spin–orbit coupling. The plasma frequency is Drude's, unscreened. All electrons are taken to have one mean free path λ, which isn't calculated. Correlations that make electrons heavier are left out."], "values": {"plasma_frequency_eV": 2.63, "rms_fermi_velocity_1e5_m_per_s": 3.28, "resistivity_times_mean_free_path_1e-16_ohm_m2": 27.8, "lowest_plasma_frequency_eV": 2.2, "highest_plasma_frequency_eV": 2.82, "resistivity_times_mean_free_path_along_best_axis_1e-16_ohm_m2": 25.5, "resistivity_times_mean_free_path_along_worst_axis_1e-16_ohm_m2": 33.8}, "structure": {"cell": {"a": 3.89, "c": 11.635}, "sites": [["Ti", "2g", 0, 0, 0.3287], ["Pd", "1c", 0.5, 0.5, 0], ["Pd", "2e", 0, 0.5, 0.5], ["Pd", "2h", 0.5, 0.5, 0.3334], ["Pd", "4i", 0, 0.5, 0.1672], ["Al", "1a", 0, 0, 0]], "relaxed_in": "r²SCAN", "starting_structure": "a guess, made by putting other elements into a known structure and scaling its cell"}, "ground_state": {"method": "r²SCAN", "program": "dft", "energy_above_hull_meV_per_atom": 1, "magnetic_order": "none"}, "notes_on_the_results": {"notes": ["The plasma frequency is 2.82 eV in the ab plane and 2.20 along c, with a root mean square of 2.63. On their own k-mesh, these sums have 0.36 states per eV and atom at the Fermi level.", "The resistivity times λ is 25.5 × 10⁻¹⁶ Ω m² in the ab plane and 33.8 along c, with a harmonic mean of 27.8."]}, "run_times": {"this_property": ["r²SCAN single point with band energies (12 atoms, 256 k-points, bands at 56 k-points): 22 s on 4 vCPUs (Intel Xeon).", "r²SCAN single point with band energies, 4 runs (12 atoms, 256 k-points): from 10 s (bands at 126 k-points) to 26 s (bands at 320 k-points) on 16 vCPUs (Intel Xeon), summing to 76 s.", "BoltzTraP2, band interpolation and Boltzmann transport, 3 runs (12 atoms, 9 bands): from 3 s (56 irreducible k-points) to 3 s (300 irreducible k-points) on 4 vCPUs (AMD EPYC), summing to 9 s.", "Together these used 22 vCPU-minutes."]}}